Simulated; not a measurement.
{"formula": "BaV2F12", "space_group": "C2", "property": "band gap", "method": {"name": "HSE06, without phonons or spin–orbit coupling, but for the values that name the coupling", "program": "dft", "known_error": "We have no test on such crystals, and in our tests on other compounds of early transition metals HSE06 was usually wider than the measured gap, mostly an edge of absorption, by 0.4 to 1.0 eV."}, "notes": ["Coordinates of k are in the reciprocal axes of the conventional cell."], "structure": {"cell": {"a": 4.798, "b": 9.317, "c": 9.569, "beta": 100.89}, "sites": [["Ba", "2a", 0, 0, 0], ["V", "4c", 0.0091, 0.3045, 0.7324], ["F", "4c", 0.0845, 0.4492, 0.1508], ["F", "4c", 0.1315, 0.1642, 0.6443], ["F", "4c", 0.1946, 0.9138, 0.281], ["F", "4c", 0.2116, 0.3752, 0.4126], ["F", "4c", 0.2343, 0.2402, 0.9044], ["F", "4c", 0.2412, 0.6986, 0.787]], "relaxed_in": "r²SCAN+rVV10", "starting_structure": "a guess, made by putting other elements into another crystal's structure, and relaxing or resizing it with learned potentials"}, "values": {"band_gap_eV": 4.98, "gap_type": "direct", "valence_top_at": "zone-boundary point k = (0, 0, 0.5)", "conduction_bottom_at": "zone-boundary point k = (0, 0, 0.5)", "least_direct_gap_eV": 4.98, "band_gap_with_spin_orbit_eV": 4.97}, "ground_state": {"method": "r²SCAN+rVV10", "program": "dft", "energy_above_hull_meV_per_atom": 0, "band_gap_eV": 3.49, "magnetic_order": "none"}, "notes_on_the_results": {"notes": ["The gap with spin–orbit coupling is HSE06's, less the 0.01 eV that the coupling takes from the gap in r²SCAN on this structure.", "The remaining notes are on the crystal's structure and ground state.", "The crystal's relaxation began in space group P1 with 15 atoms in the primitive cell, and ended within 0.03 Å of the higher symmetry of space group C2."]}, "run_times": {"this_property": ["HSE06 single point with band energies (15 atoms, 32 k-points, bands at 4 k-points): 24 s on 16 vCPUs (AMD EPYC).", "r²SCAN single point (15 atoms, 60 k-points): 17 s on 4 vCPUs (AMD EPYC).", "r²SCAN single point (15 atoms, 210 k-points): 11 s on 16 vCPUs (AMD EPYC).", "r²SCAN single point with band energies (15 atoms, 60 k-points, bands at 177 k-points): 20 s on 16 vCPUs (AMD EPYC).", "r²SCAN single point with band energies (15 atoms, 60 k-points, bands at 7 k-points): 19 s on 4 vCPUs (AMD EPYC).", "r²SCAN+SOC single point with band energies (15 atoms, 60 k-points, with a search for the band edges over many further k-points): 44 s on 16 vCPUs (AMD EPYC).", "Together these used 29 vCPU-minutes.", "Of these, the runs added for a study of the band edges with spin–orbit coupling (methods run: r²SCAN, r²SCAN+SOC) used 22 vCPU-minutes.", "A calculation may also rest on runs that weren't added for it."]}}